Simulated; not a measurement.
{"property": "energy of slip along a plane", "host": "ZnO", "host_structure": "wurtzite", "slip": "slip by 1/3[-1 2 -1 0] on (1 0 -1 0)", "condition": "2×10²⁰ free electrons per cm³", "series": ["The slip by 1/3[-1 2 -1 0] on (1 0 -1 0) in wurtzite ZnO, by free carriers"], "definition": "It's the generalised stacking-fault energy: the excess over the perfect crystal, for each unit of area, as the crystal above a plane slips on that below. Its highest value is the unstable fault energy, and isn't a dislocation's Peierls barrier. On the straight path the atoms and the cell relax only along the normal. Its second half mirrors its first. No atom relaxes along the vector, and the plane keeps its smallest cell, so a lower route may exist. Where the plane has unlike gaps between its layers of atoms, the curve is for one of them, which the structure shows. The carriers have a uniform background of opposite charge in place of dopants, in the neutral crystal's lattice. The smearing weakens their binding, and a deep level can draw only on the carriers of this short cell.", "method": "r²SCAN, with plane waves and PAW, in a leaning periodic cell of 32 atoms with no vacuum, and one slip plane in its 22 Å. The learned potential PET-MAD mapped 121 shifts, up to 1.1 Å to either side of the straight path, in the unstrained neutral crystal. It found no route over 4% lower, and r²SCAN's top fell by under 2% when it was shaken and freed sideways. The plane waves faded out smoothly about a cutoff of 540 eV, with Gaussian smearing of 0.1 eV, and energies are taken to zero width. It was relaxed on 11×7×1 (generalised) k-points, and its energy is on 25×16×2 (generalised). The DFT code's search for lower electronic states ran on each final structure, and included magnetic ones. HSE06, PBEsol and LDA repeated the highest points as single points on r²SCAN's structures, at 510, 510 and 510 eV. The structures were scaled by 0.999 for PBEsol and 0.986 for LDA, which brings the pure host to that functional's own volume. HSE06 took the coarser mesh, and its energies add r²SCAN's change from that to the finer one. There is no spin–orbit coupling, and no vibration or temperature. Neighbours are listed out to 2.40 Å, or to 1.22 times the nearest one's distance if that is more.", "known_errors": "The energy of slip hasn't been checked against measurements. Cells half as long again moved six curves' tops by 0.3% on average. A search on a wider grid, with about four times the points, found no lower unbroken path for any of 20 curves drawn at random. The effect of strain or of carriers hasn't been checked against measurements.", "geometry_r2SCAN": {"vector_in_the_printed_cells_ang": [-3.236, 0.0, 0.0], "its_length_ang": 3.236, "gap_between_the_atomic_planes_ang": 1.868}, "straight_path": {"highest_energy_mJ_per_m2": {"r2SCAN": 1143, "HSE06": 1203, "PBEsol": 1088, "LDA": 1154}, "agreement": "The methods agree on the sign. They span 115, or 10% of their mean size.", "its_share_of_the_vector": 0.5, "steepest_slope_r2SCAN_GPa": 11.97, "curve_r2SCAN": {"share_of_the_vector": [0.083, 0.167, 0.25, 0.333, 0.417, 0.5], "energy_mJ_per_m2": [48.0, 195, 442, 756, 1034, 1143], "restoring_stress_GPa": [3.58, 7.35, 10.81, 11.85, 7.81, 0.0], "expansion_along_the_normal_ang": [0.0, -0.01, -0.01, 0.0, 0.03, 0.05], "shortest_distance_across_the_plane_ang": ["O–Zn 1.98", "Zn–O 2.00", "Zn–O 2.06", "O–Zn 2.16", "Zn–O 2.31", "O–Zn 2.50"]}, "at_the_highest_point_r2SCAN": {"on_the_coarser_mesh_mJ_per_m2": 1141, "nearest_inequivalent_atoms": [{"element": "Zn", "height_ang": -0.97, "neighbours_ang": "1 O at 1.980, 2 O at 1.993", "bader_charge_e": 1.28}, {"element": "O", "height_ang": -0.9, "neighbours_ang": "1 Zn at 1.980, 2 Zn at 2.008", "bader_charge_e": -1.28}, {"element": "O", "height_ang": 0.83, "neighbours_ang": "1 Zn at 1.980, 2 Zn at 2.008", "bader_charge_e": -1.28}, {"element": "Zn", "height_ang": 0.9, "neighbours_ang": "1 O at 1.980, 2 O at 1.993", "bader_charge_e": 1.28}, {"element": "Zn", "height_ang": 1.84, "neighbours_ang": "1 O at 1.972, 1 O at 1.979, 2 O at 2.008", "bader_charge_e": 1.26}, {"element": "O", "height_ang": 1.88, "neighbours_ang": "1 Zn at 1.960, 1 Zn at 1.979, 2 Zn at 1.993", "bader_charge_e": -1.28}], "cell_ang": [[3.236, 0.0, 0.0], [0.0, 5.212, 0.0], [-1.618, 0.0, 22.464]], "atoms_ang": ["Zn 0.000 0.007 0.915", "O 0.000 3.240 0.906", "Zn 1.618 2.613 1.840", "O 1.618 0.634 1.849", "Zn 1.618 0.007 3.719", "O 1.618 3.240 3.706", "Zn 0.000 2.613 4.640", "O 0.000 0.634 4.654", "Zn 0.000 0.007 6.526", "O 0.000 3.240 6.504", "Zn 1.618 2.613 7.438", "O 1.618 0.634 7.464", "Zn 1.618 0.007 9.333", "O 1.618 3.240 9.296", "Zn 0.000 2.613 10.276", "O 0.000 0.634 10.344", "Zn 1.618 0.007 12.141", "O 1.618 3.240 12.073", "Zn 0.000 2.613 13.084", "O 0.000 0.634 13.121", "Zn 0.000 0.007 14.978", "O 0.000 3.240 14.953", "Zn 1.618 2.613 15.891", "O 1.618 0.634 15.913", "Zn 1.618 0.007 17.777", "O 1.618 3.240 17.763", "Zn 0.000 2.613 18.698", "O 0.000 0.634 18.711", "Zn 0.000 0.007 20.577", "O 0.000 3.240 20.568", "Zn 1.618 2.613 21.502", "O 1.618 0.634 21.511"]}}, "perfect_crystal_r2SCAN": {"space_group": "P6_3mc (186)", "unstrained_cell_to_which_the_indices_refer": {"a_ang": 3.236, "b_ang": 3.236, "c_ang": 5.212, "alpha": 90.0, "beta": 90.0, "gamma": 120.0}, "bulk_modulus_at_fixed_shape_and_sites_GPa": 150, "unstrained_gap_eV": 1.26, "atoms": [{"element": "Zn", "neighbours_ang": "3 O at 1.971, 1 O at 1.979", "bader_charge_e": 1.29}, {"element": "O", "neighbours_ang": "3 Zn at 1.971, 1 Zn at 1.979", "bader_charge_e": -1.29}]}, "run_times": ["r²SCAN relaxation of the perfect crystal, in the DFT code (4 atoms): 13 s on 8 vCPUs (AMD EPYC).", "a search of paths of slip on the learned potential PET-MAD (20 atoms): 27 s on 16 vCPUs (AMD EPYC).", "r²SCAN single points of the perfect crystal, in the DFT code, in which at least one calculation stopped for want of memory (32 atoms): 1,003 s on 8 vCPUs (Intel Xeon).", "r²SCAN relaxations and single points along a slip, in the DFT code, in which at least one calculation stopped for want of memory, 6 runs (32 atoms): 322 to 1,080 s each on 16 vCPUs (AMD EPYC, AMD EPYC 9755, Intel Xeon).", "r²SCAN relaxations and single points along a slip, in the DFT code (32 atoms): 393 s on 16 vCPUs (Intel Xeon).", "HSE06 single points on r²SCAN's structures, in the DFT code (32 atoms): 1,052 s on 16 vCPUs (Intel Xeon).", "PBEsol search for the perfect crystal's volume, in the DFT code (4 atoms): 4 s on 8 vCPUs (AMD EPYC).", "PBEsol single points on r²SCAN's structures, in the DFT code (32 atoms): 284 s on 16 vCPUs (AMD EPYC 9755).", "LDA search for the perfect crystal's volume, in the DFT code (4 atoms): 6 s on 8 vCPUs (AMD EPYC).", "LDA single points on r²SCAN's structures, in the DFT code (32 atoms): 371 s on 16 vCPUs (Intel Xeon)."]}